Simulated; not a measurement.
{"formula": "Cm3Si2S8I", "space_group": "C2/c", "property": "Bader charges", "method": {"name": "r²SCAN, with Bader's analysis of the density", "program": "our DFT code", "known_error": "In our tests on over 100 crystals, our DFT code's and VASP's mean charges of an element differed by 0.01 e in the median, and by about 0.3 e at most, in perchlorates, where our DFT code's match a calculation with all the electrons."}, "notes": ["A Bader charge is not an oxidation state: in a salt it's usually smaller, and in an alloy it also counts how the atoms share the space.", "Our own script averages the atoms' charges, and gives any maximum of the density on a bond between two like atoms of a non-metal or metalloid to those atoms.", "The values leave out spin–orbit coupling.", "The remaining notes are on the crystal's structure and ground state.", "Nearly all the compounds of Cm from which the hull is built are copies of like elements' compounds, so a missing competing phase is likelier than usual.", "The gap in r²SCAN is typically 20 to 30% too narrow, by our tests.", "With spin–orbit coupling a gap in r²SCAN is usually too narrow, so it needn't be nearer the real one than the gap without.", "r²SCAN can choose the wrong magnetic order, or give one to a crystal that really has none."], "caution": "The crystal's structure or ground state is in some doubt; see the notes after the results.", "values": {"mean_charges_e": {"Cm": 1.92, "Si": 2.73, "S": -1.33, "I": -0.58}, "mean_basin_volumes_Å3": {"Cm": 19.7, "Si": 5.2, "S": 26.9, "I": 43.7}}, "structure": {"cell": {"a": 15.881, "b": 7.767, "c": 10.782, "beta": 98.63}, "sites": [["Cm", "4e", 0, 0.1047, 0.25], ["Cm", "8f", 0.1995, 0.3761, 0.6808], ["Si", "8f", 0.1589, 0.0373, 0.027], ["S", "8f", 0.0684, 0.1589, 0.5378], ["S", "8f", 0.1441, 0.2473, 0.1456], ["S", "8f", 0.1483, 0.0993, 0.8345], ["S", "8f", 0.2181, 0.432, 0.414], ["I", "4e", 0, 0.5165, 0.25]], "relaxed_in": "r²SCAN", "starting_structure": "a guess, made by putting other elements into another crystal's structure, with its cell estimated from like compounds, by learned potentials and a fit to DFT's volumes"}, "ground_state": {"method": "r²SCAN", "program": "our DFT code", "energy_above_hull_meV_per_atom": 0, "magnetic_order": "ferrimagnetic", "kind_of_order_is_decided_in_this_method": false}, "notes_on_the_results": {"notes": ["The remaining notes are on the crystal's structure and ground state.", "The magnetic order is undecided, since the lowest states are too close to rank with confidence."]}, "run_times": {"this_property": ["Our DFT code, r²SCAN single point with Bader charges (28 atoms, 72 k-points, spin-polarised): 4.3 min on 16 vCPUs (Intel Xeon)."]}}